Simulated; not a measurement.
{"formula": "Fr2AuI5", "space_group": "I4mm", "property": "orbital make-up of the electronic states", "method": {"name": "r²SCAN+rVV10, with Löwdin's projections of the states", "program": "our DFT code", "known_error": "In our tests on 61 crystals, our DFT code and VASP agreed within 0.05 eV on a centre and 1 point on a share nine times in ten, but another choice of orbitals often changes a share by 10 to 60% of itself, and typically moves a centre by 0.1 eV, or by 0.3 for an early metal's d and 0.7 for a metal's p."}, "notes": ["Our DFT code projects the states on free atoms' orbitals, made orthogonal by Löwdin's method, and our own script averages over energy, so counts and shares are approximate.", "A shell's centre is the mean energy of the middle 80% of its filled states, over all its element's atoms, and its marks are the means around their 10% and 90% points. Its count includes its share of the bonds, so a formally empty shell has one too.", "Energies are from the valence-band top, and states are counted down to −12 eV, or −17 for I 5p. A shell may have gaps between its marks, so its centre is a mean and needn't be a level. Weight in a distant band can pull a mark far out, and the centre too.", "The shares of the highest filled and the lowest empty state are means over any states that are degenerate with them. Those within 0.3 eV can differ, since a flatter band nearby can outweigh that state.", "The rest of the states lies in shells that aren't named, such as most elements' outer s, or in no orbital, as between the atoms. Most metals' empty p shells aren't projected on, so their neighbours' counts and shares take in part of that weight.", "These states are calculated without spin–orbit coupling, which would split Au 5d and I 5p.", "The remaining notes are on the crystal's structure and ground state.", "Nearly all the compounds of Fr from which the hull is built are copies of like elements' compounds, so a missing competing phase is likelier than usual.", "With spin–orbit coupling a gap in r²SCAN+rVV10 is usually too narrow, so it needn't be nearer the real one than the gap without."], "caution": "The crystal's structure or ground state is in some doubt; see the notes after the results.", "values": {"filled_shells": {"Au 5d": {"electrons_per_atom": 9.4, "centre_eV": -4.03, "lower_mark_eV": -5.1, "upper_mark_eV": -2.0}, "I 5p": {"electrons_per_atom": 5.4, "centre_eV": -1.66, "lower_mark_eV": -4.0, "upper_mark_eV": -0.4}}, "shares_within_0.3_eV_of_the_valence_band_top_percent": {"I 5p": 94, "Au 5d": 3, "the rest": 3}, "shares_within_0.3_eV_of_the_conduction_band_bottom_percent": {"I 5p": 79, "Au 5d": 18, "the rest": 3}, "shares_of_the_highest_filled_state_percent": {"I 5p": 98, "the rest": 2}, "shares_of_the_lowest_empty_state_percent": {"I 5p": 78, "Au 5d": 18, "the rest": 4}}, "structure": {"cell": {"a": 8.414, "c": 10.589}, "sites": [["Fr", "4b", 0, 0.5, 0], ["Au", "2a", 0, 0, 0.23], ["I", "2a", 0, 0, 0.9109], ["I", "8c", 0.225, 0.225, 0.2527]], "relaxed_in": "r²SCAN+rVV10", "starting_structure": "a guess, made by putting other elements into another crystal's structure, with its cell estimated from like compounds, by learned potentials and a fit to DFT's volumes"}, "ground_state": {"method": "r²SCAN+rVV10", "program": "our DFT code", "energy_above_hull_meV_per_atom": 37, "magnetic_order": "none"}, "notes_on_the_results": {"notes": ["The remaining notes are on the crystal's structure and ground state.", "The crystal's relaxation moved far from the starting structure.", "In our tests on compounds of Rh, Ir, Pd, Pt or Au with oxygen or a halogen, so narrow a gap in r²SCAN+rVV10 was typically 45 to 65% narrower than HSE06's, which may itself be too wide."]}, "run_times": {"this_property": ["Our DFT code, r²SCAN+rVV10 single point with density of states (8 atoms, 5×5×5 k-mesh, 10×10×10 k-mesh for the density of states): 2.0 min on 16 vCPUs (Intel Xeon)."]}}